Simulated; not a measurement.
{"formula": "W6AlGe", "space_group": "Pm-3", "property": "orbital make-up of the electronic states", "method": {"name": "r²SCAN, with Löwdin's projections of the states", "program": "our DFT code", "known_error": "In our tests on 61 crystals, our DFT code and VASP agreed within 0.05 eV on a centre and 1 point on a share nine times in ten, but another choice of orbitals often changes a share by 10 to 60% of itself, and typically moves a centre by 0.1 eV, or by 0.3 for an early metal's d and 0.7 for a metal's p."}, "notes": ["Our DFT code projects the states on free atoms' orbitals, made orthogonal by Löwdin's method, and our own script averages over energy, so counts and shares are approximate.", "A shell's centre is the mean energy of the middle 80% of its filled states, over all its element's atoms, and its marks are the means around their 10% and 90% points. Its count includes its share of the bonds, so a formally empty shell has one too.", "Energies are from the Fermi level, and states are counted down to −17 eV. A shell may have gaps between its marks, so its centre is a mean and needn't be a level. Weight in a distant band can pull a mark far out, and the centre too.", "Densities of states are of both spins, and are converged to about 5%, except beside narrow peaks and in dips. Those at the Fermi level are averaged over about 0.1 eV, so beside a steep edge they take in its tail.", "The rest of the states lies in shells that aren't named, such as most elements' outer s, or in no orbital, as between the atoms. Most metals' empty p shells aren't projected on, so their neighbours' counts and shares take in part of that weight.", "These states are calculated without spin–orbit coupling, which would split W 5d."], "values": {"filled_shells": {"W 5d": {"electrons_per_atom": 5.0, "centre_eV": -3.26, "lower_mark_eV": -5.9, "upper_mark_eV": -1.1}, "Al 3p": {"electrons_per_atom": 2.4, "centre_eV": -4.08, "lower_mark_eV": -7.0, "upper_mark_eV": -1.6}, "Ge 4s": {"electrons_per_atom": 1.3, "centre_eV": -10.73, "lower_mark_eV": -11.7, "upper_mark_eV": -5.8}, "Ge 4p": {"electrons_per_atom": 3.0, "centre_eV": -5.0, "lower_mark_eV": -7.3, "upper_mark_eV": -2.1}}, "states_at_the_fermi_level_per_eV_per_atom": 0.44, "mean_states_per_eV_per_atom_in_ranges_from_the_fermi_level": {"−1.5 to 0 eV": 0.39, "−0.3 to 0 eV": 0.41, "0 to 0.3 eV": 0.43, "0 to 1.5 eV": 0.48}, "shares_at_the_fermi_level_percent": {"W 5d": 88, "Al 3p": 3, "Ge 4p": 3, "the rest": 6}, "states_at_the_fermi_level_per_eV_per_atom_of_its_element": {"W 5d": 0.52, "Al 3p": 0.11, "Ge 4s": 0.014, "Ge 4p": 0.1}}, "structure": {"cell": {"a": 4.967}, "sites": [["W", "6f", 0.2495, 0, 0.5], ["Al", "1a", 0, 0, 0], ["Ge", "1b", 0.5, 0.5, 0.5]], "relaxed_in": "r²SCAN", "starting_structure": "a guess, made by putting other elements into a structure that a learned potential had relaxed, and scaling its cell"}, "ground_state": {"method": "r²SCAN", "program": "our DFT code", "energy_above_hull_meV_per_atom": 67, "magnetic_order": "none"}, "notes_on_the_results": {"notes": ["Within 1.5 eV of the Fermi level the density of states, per eV and atom and averaged over about 0.1 eV, is highest (1.48) at the lower end of that range. Within 1.5 eV of the Fermi level it is lowest (0.19) at −1.05 eV."]}, "run_times": {"this_property": ["Our DFT code, r²SCAN single point with density of states (8 atoms, 7×7×7 k-mesh, 13×13×13 k-mesh for the density of states): 18 s on 4 vCPUs (AMD EPYC)."]}}